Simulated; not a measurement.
{"property": "how strain changes a point defect's energies", "host": "rock-salt MgO", "formula": "MgO", "defect": "Au on a site of Mg", "symbol": "Au_Mg", "method": "Plane-wave PAW DFT, in a supercell of 160 sites with one k-point away from Γ, Gaussian smearing of 0.01 eV and no symmetry, at 0 K and without vibrations, dispersion or spin–orbit coupling. Each charge starts from its own lowest site, structure and spin, which a search of many sites, rebonded shapes and random moves had found in r²SCAN and HSE06, without strain. HSE06 relaxed the atoms to 0.005 eV/Å without strain, and to 0.01 at each strain of the series. DD-r²SCAN and r²SCAN each moved the atoms again, without strain. Each method has its own lattice and elastic constants, and its cutoff's middle is 510 eV in HSE06, 570 eV in DD-r²SCAN and 570 eV in r²SCAN. DD-r²SCAN is a dielectric-dependent global hybrid on r²SCAN, whose 33.3% of exact exchange is the inverse of r²SCAN's optical permittivity. G₀W₀ gives only the slope of the host's gap, on r²SCAN's orbitals and lattice and among 6×6×6 k-points. Each relaxed cell was searched for lower electronic states, with an open shell's net spin held. A strained one starts from the unstrained structure and magnetic order, so another form may come lower under strain. Dipoles come from the stress less the perfect supercell's, averaged over the defect's own symmetry. Charged formation energies have Kumagai and Oba's correction, with r²SCAN's static permittivity and its slope in the strain. Their dipoles take the band edge's own slope, in place of the program's estimated offset.", "known_error": "Against measurements, and as a share of their mean size, HSE06 missed the volumes of 12 dopants in Si, Ge, GaAs and diamond by 20% on average, the pressure shifts of 16 levels in Si, Ge, GaAs and InP by 19%, and the traceless dipoles of 6 defects in Si and diamond by 26%, with every clear sign right. Most of those levels' shifts are largely the band's own. No other host was checked, and so no oxide or nitride.", "definitions": "Strain and stress are positive in tension. The conventional cell's a lies along x and its b in the plane of x and y, and tensors are listed as xx, yy, zz, yz, xz and xy. The elastic dipole is minus the formation energy's slope in the strain, with the atoms' chemical potentials fixed. The relaxation volume is that energy's slope in the pressure, where 1 Å³ is 6.24 meV/GPa. It's the crystal's change of volume at a fixed number of sites. An atom's listed neighbours are only its nearest, and may leave out bonds that are over about a tenth longer. A charged defect's values depend on where its electrons go, and have the Fermi level tied to the valence band's top unless they name the conduction band. Where a strain splits either edge, dipoles and slopes take its mean, while the series takes the highest valence state and the lowest conduction one. Under biaxial strain the crystal is a film on the named plane with a free face, and under uniaxial stress a bar along the named direction with free sides, both by linear elasticity. Slopes are for the printed orientation under each equivalent plane or direction. The series takes at each sign the one that lowers the energy most, as if the defect could turn. Each charge is oriented and turned by itself, so the difference of two charges' printed slopes needn't be a level's.", "notes": ["At the charge +1: Another spin lay close in the search, so the spin is uncertain.", "By the search it can also take the charge +2 and +3, at which it wasn't strained.", "All the methods share a supercell and k-point that needn't have the host's symmetry. Where an unpaired electron has nearly equal orbitals to choose from, that can pick one or turn the dipole."], "host_crystal": {"space_group": "Fm-3m", "a_b_c_Å": {"HSE06": [4.202, 4.202, 4.202], "DD-r²SCAN": [4.166, 4.166, 4.166], "r²SCAN": [4.204, 4.204, 4.204]}, "volume_per_atom_Å3": {"HSE06": 9.27, "DD-r²SCAN": 9.04, "r²SCAN": 9.29}, "bulk_modulus_GPa": {"HSE06": 167, "DD-r²SCAN": 181, "r²SCAN": 167}, "elastic_constants_in_HSE06_GPa": {"C11": 306, "C12": 97, "C44": 155}, "band_gap_eV": {"HSE06": 6.55, "DD-r²SCAN": 8.94, "r²SCAN": 5.69}, "gap_under_pressure_meV_per_GPa": {"HSE06": 64.5, "DD-r²SCAN": 64.7, "r²SCAN": 61.2, "G₀W₀": 73.0}, "dipole_to_add_per_unit_charge_for_the_conduction_band_in_HSE06_eV": [10.8, 10.8, 10.8, 0.0, 0.0, 0.0]}, "states": [{"charge": 1, "net_spin_μB": 2, "structure_in_HSE06": {"point_group_within_0.04_Å": "m-3m", "in_words": "One Au has 6 O at 2.17 Å and 12 Mg at 3.02 Å, and lies on a site of Mg, which in the perfect crystal has 6 neighbours at a mean 2.10 Å. The largest moments, in μB, are 0.90 on Au, 0.16 on O, 0.16 on O and 0.16 on O.", "nearest_atoms_Å": ["Au 0.00 0.00 0.00", "O 0.00 0.00 -2.17", "O 0.00 0.00 2.17", "O 0.00 -2.17 0.00", "O 2.17 0.00 0.00", "O -2.17 0.00 0.00", "O 0.00 2.17 0.00", "Mg -2.13 2.13 0.00", "Mg -2.13 0.00 2.13", "Mg 0.00 2.13 2.13", "Mg 2.13 2.13 0.00", "Mg -2.13 -2.13 0.00", "Mg 0.00 -2.13 -2.13", "Mg 2.13 0.00 -2.13", "Mg 2.13 -2.13 0.00", "Mg -2.13 0.00 -2.13", "Mg 0.00 2.13 -2.13", "Mg 0.00 -2.13 2.13", "Mg 2.13 0.00 2.13"]}, "Bader_charges_and_volumes_in_HSE06": "Au +1.09 e and 14.0 Å³; the perfect host's Mg +1.74 e and 4.5 Å³; the perfect host's O -1.74 e and 14.1 Å³", "elastic_dipole_eV": {"HSE06": [7.7, 7.7, 7.7, 0.0, 0.0, 0.0], "DD-r²SCAN": [8.1, 8.1, 8.1, 0.0, 0.0, 0.0], "r²SCAN": [8.4, 8.4, 8.4, 0.0, 0.0, 0.0]}, "relaxation_volume_Å3": {"HSE06": 7.4, "DD-r²SCAN": 7.2, "r²SCAN": 8.0}, "relaxation_volume_with_the_Fermi_level_at_the_conduction_band_Å3": {"HSE06": 17.8, "DD-r²SCAN": 17.5, "r²SCAN": 17.8}, "slopes_of_the_formation_energy": {"meV_per_%_of_biaxial_strain": {"(0 0 1), (0 1 0), (1 0 0)": {"HSE06": -105, "DD-r²SCAN": -113, "r²SCAN": -116}}, "meV_per_%_of_strain_under_uniaxial_stress": {"[1 1 0], [1 -1 0], [1 0 -1], [0 1 1], [1 0 1], [0 1 -1]": {"HSE06": -50, "DD-r²SCAN": -53, "r²SCAN": -55}}}}, {"charge": 0, "net_spin_μB": 1, "structure_in_HSE06": {"point_group_within_0.04_Å": "4/mmm", "in_words": "One Au has 4 O at 2.19 Å, 2 O at 2.36 Å and 12 Mg at 2.99 Å, and lies on a site of Mg, which in the perfect crystal has 6 neighbours at a mean 2.10 Å. The largest moments, in μB, are 0.53 on Au, 0.11 on O, 0.11 on O and 0.11 on O.", "nearest_atoms_Å": ["Au 0.00 0.00 0.00", "O 0.00 -2.19 0.00", "O 2.19 0.00 0.00", "O -2.19 0.00 0.00", "O 0.00 2.19 0.00", "O 0.00 0.00 -2.36", "O 0.00 0.00 2.36", "Mg 2.12 -2.11 0.00", "Mg -2.12 -2.11 0.00", "Mg 2.12 2.11 0.00", "Mg -2.12 2.11 0.00", "Mg 0.00 -2.09 -2.15", "Mg 2.09 0.00 -2.15", "Mg -2.09 0.00 -2.15", "Mg 0.00 2.09 -2.15", "Mg 0.00 -2.09 2.15", "Mg 2.09 0.00 2.15", "Mg -2.09 0.00 2.15", "Mg 0.00 2.09 2.15"]}, "Bader_charges_and_volumes_in_HSE06": "Au +0.76 e and 15.3 Å³", "elastic_dipole_eV": {"HSE06": [7.2, 7.2, 17.2, 0.0, 0.0, 0.0], "DD-r²SCAN": [7.7, 7.7, 18.6, 0.0, 0.0, 0.0], "r²SCAN": [7.6, 7.6, 17.4, 0.0, 0.0, 0.0]}, "relaxation_volume_Å3": {"HSE06": 10.1, "DD-r²SCAN": 10.1, "r²SCAN": 10.5}, "slopes_of_the_formation_energy": {"meV_per_%_of_biaxial_strain": {"(0 0 1)": {"HSE06": -34, "DD-r²SCAN": -43, "r²SCAN": -46}, "(0 1 0), (1 0 0)": {"HSE06": -199, "DD-r²SCAN": -217, "r²SCAN": -204}}, "meV_per_%_of_strain_under_uniaxial_stress": {"[1 1 0], [1 -1 0]": {"HSE06": -16, "DD-r²SCAN": -20, "r²SCAN": -22}, "[1 0 -1], [0 1 1], [1 0 1], [0 1 -1]": {"HSE06": -95, "DD-r²SCAN": -102, "r²SCAN": -97}}}}, {"charge": -1, "net_spin_μB": 0, "structure_in_HSE06": {"point_group_within_0.1_Å": "m-3m", "in_words": "One Au has 6 O at 2.33 to 2.34 Å and 12 Mg at 2.96 Å, and lies on a site of Mg, which in the perfect crystal has 6 neighbours at a mean 2.10 Å.", "nearest_atoms_Å": ["Au 0.00 0.00 0.00", "O 0.00 0.00 -2.33", "O 0.00 -2.34 0.00", "O 2.33 0.00 0.00", "O -2.33 0.00 0.00", "O 0.00 2.34 0.00", "O 0.00 0.00 2.33", "Mg 2.09 -2.09 0.00", "Mg 0.00 -2.09 -2.09", "Mg 2.09 0.00 -2.09", "Mg -2.09 0.00 -2.09", "Mg 0.00 2.09 -2.09", "Mg -2.09 -2.09 0.00", "Mg 2.09 2.09 0.00", "Mg 0.00 -2.09 2.09", "Mg 2.09 0.00 2.09", "Mg -2.09 2.09 0.00", "Mg -2.09 0.00 2.09", "Mg 0.00 2.09 2.09"]}, "Bader_charges_and_volumes_in_HSE06": "Au +0.28 e and 17.0 Å³", "elastic_dipole_eV": {"HSE06": [15.2, 15.2, 15.2, 0.0, 0.0, 0.0], "DD-r²SCAN": [16.4, 16.4, 16.4, 0.0, 0.0, 0.0], "r²SCAN": [15.3, 15.3, 15.3, 0.0, 0.0, 0.0]}, "relaxation_volume_Å3": {"HSE06": 14.6, "DD-r²SCAN": 14.6, "r²SCAN": 14.7}, "relaxation_volume_with_the_Fermi_level_at_the_conduction_band_Å3": {"HSE06": 4.3, "DD-r²SCAN": 4.2, "r²SCAN": 4.9}, "slopes_of_the_formation_energy": {"meV_per_%_of_biaxial_strain": {"(0 0 1), (0 1 0), (1 0 0)": {"HSE06": -208, "DD-r²SCAN": -230, "r²SCAN": -213}}, "meV_per_%_of_strain_under_uniaxial_stress": {"[1 1 0], [1 -1 0], [1 0 -1], [0 1 1], [1 0 1], [0 1 -1]": {"HSE06": -99, "DD-r²SCAN": -108, "r²SCAN": -101}}}}], "levels": [{"transition": "(+1/0)", "above_the_valence_band_eV": {"HSE06": 2.41, "DD-r²SCAN": 3.52, "r²SCAN": 1.82}, "growth_of_its_distance_from_the_valence_band_meV_per_GPa": {"HSE06": 17, "DD-r²SCAN": 18, "r²SCAN": 15}, "growth_of_its_distance_from_the_conduction_band_meV_per_GPa": {"HSE06": 47, "DD-r²SCAN": 47, "r²SCAN": 46}}, {"transition": "(0/-1)", "above_the_valence_band_eV": {"HSE06": 3.4, "DD-r²SCAN": 4.62, "r²SCAN": 2.75}, "growth_of_its_distance_from_the_valence_band_meV_per_GPa": {"HSE06": 28, "DD-r²SCAN": 28, "r²SCAN": 26}, "growth_of_its_distance_from_the_conduction_band_meV_per_GPa": {"HSE06": 36, "DD-r²SCAN": 37, "r²SCAN": 35}}], "agreement_of_the_methods": "Each of the defect's volumes and slopes has 3 methods. Of the 17 that aren't close to zero, they agree on every sign, and their range is a median 8% of the largest size. They agree on the order of the charges' volumes.", "series_in_HSE06": {"hydrostatic_pressure": {"volume_change_%": [-1.5, 0.0, 1.5], "pressure_GPa": [2.59, 0.0, -2.42], "band_gap_eV": [6.718, 6.554, 6.395], "charge_+1": {"change_in_formation_energy_meV": [119, 0, -114], "the_same_at_the_conduction_band_meV": [283, 0, -273], "mean_distance_from_Au_to_its_6_nearest_O_Å": [2.161, 2.169, 2.177]}, "charge_0": {"change_in_formation_energy_meV": [162, 0, -155], "mean_distance_from_Au_to_its_6_nearest_O_Å": [2.24, 2.249, 2.259]}, "charge_-1": {"change_in_formation_energy_meV": [232, 0, -224], "mean_distance_from_Au_to_its_6_nearest_O_Å": [2.325, 2.336, 2.347]}, "(+1/0)_above_the_valence_band_eV": [2.454, 2.411, 2.37], "(0/-1)_above_the_valence_band_eV": [3.475, 3.405, 3.335]}, "biaxial_strain_on_(0 0 1)_unless_another_is_named": {"strain_%": [-2.0, -1.0, 0.0, 1.0, 2.0], "stress_GPa": [-7.76, -3.63, 0.0, 3.2, 6.02], "volume_change_per_unit_strain": 1.36, "band_gap_eV": [6.792, 6.671, 6.554, 6.392, 6.232], "rise_of_the_valence_top_beyond_its_mean_slope_meV": [51, 29, 0, 15, 28], "charge_+1": {"change_in_formation_energy_meV": [291, 141, 0, -84, -157], "the_same_at_the_conduction_band_meV": [529, 258, 0, -246, -479], "mean_distance_from_Au_to_its_6_nearest_O_Å": [2.155, 2.162, 2.169, 2.177, 2.184]}, "charge_0": {"plane": ["(0 0 1)", "(0 0 1)", null, "(0 1 0)", "(0 1 0)"], "change_in_formation_energy_meV": [86, 38, 0, -199, -392], "mean_distance_from_Au_to_its_6_nearest_O_Å": [2.236, 2.242, 2.249, 2.259, 2.27]}, "charge_-1": {"change_in_formation_energy_meV": [360, 177, 0, -227, -466], "mean_distance_from_Au_to_its_6_nearest_O_Å": [2.317, 2.326, 2.336, 2.346, 2.357]}, "(+1/0)_above_the_valence_band_eV": [2.206, 2.309, 2.411, 2.296, 2.176], "(0/-1)_above_the_valence_band_eV": [3.679, 3.543, 3.405, 3.377, 3.331]}, "uniaxial_stress_along_[1 1 0]_unless_another_is_named": {"strain_%": [-1.0, 0.0, 1.0], "stress_GPa": [-3.36, 0.0, 3.15], "volume_change_per_unit_strain": 0.65, "band_gap_eV": [6.59, 6.554, 6.438], "rise_of_the_valence_top_beyond_its_mean_slope_meV": [33, 0, 45], "charge_+1": {"change_in_formation_energy_meV": [84, 0, -4], "the_same_at_the_conduction_band_meV": [119, 0, -121], "mean_distance_from_Au_to_its_6_nearest_O_Å": [2.166, 2.169, 2.173]}, "charge_0": {"direction": ["[1 1 0]", null, "[1 0 -1]"], "change_in_formation_energy_meV": [16, 0, -97], "mean_distance_from_Au_to_its_6_nearest_O_Å": [2.246, 2.249, 2.254]}, "charge_-1": {"change_in_formation_energy_meV": [63, 0, -147], "mean_distance_from_Au_to_its_6_nearest_O_Å": [2.331, 2.336, 2.341]}, "(+1/0)_above_the_valence_band_eV": [2.344, 2.411, 2.319], "(0/-1)_above_the_valence_band_eV": [3.452, 3.405, 3.354]}}, "run_times": ["HSE06 relaxation and search for lower states of the perfect supercell, in the DFT code (160 atoms): 27 s on one H100.", "HSE06 relaxation and search for lower states, in the DFT code, 3 runs (160 atoms): 27 to 32 s each on one H100.", "HSE06 relaxations and searches for lower states under strain of the perfect supercell, in the DFT code (160 atoms): 40 s on one H100.", "HSE06 relaxations and searches for lower states under strain of the perfect supercell, in the DFT code, 4 runs (160 atoms): 38 to 82 s each on one H200.", "HSE06 relaxations and searches for lower states under strain, in the DFT code, 3 runs (160 atoms): 164 to 204 s each on one H100.", "DD-r²SCAN relaxation and search for lower states of the perfect supercell, in the DFT code (160 atoms): 33 s on one H200.", "DD-r²SCAN relaxation and search for lower states, in the DFT code, 3 runs (160 atoms): 38 to 52 s each on one H100.", "r²SCAN relaxation and search for lower states of the perfect supercell, in the DFT code (160 atoms): 104 s on 8 vCPUs (AMD EPYC).", "r²SCAN relaxation and search for lower states, in the DFT code, 3 runs (160 atoms): 183 to 525 s each on 8 vCPUs (AMD EPYC, AMD EPYC 9755, Intel Xeon)."]}